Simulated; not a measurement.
{"material": "P6₃/mcm Zr₅Si₃(10-10) on Pn-3m SiC₂N₄(110)", "family": "metals on semiconductors and insulators", "design": {"substrate": "SiC2N4", "film": "Zr5Si3", "fit": 1}, "method": "Our DFT code. r²SCAN+rVV10 with PAW at 480 eV and a dipole correction, on two stoichiometric slabs that meet at one interface, in vacuum. A metal's slab is about 12 Å thick, and another's about 18 to 22 Å, or less in the densest crystals. The learned potential PET-MAD, with D3, thins the strained film, relaxes each slab's far face, and searches the placings of a few stored endings. It moves a magnetic metal, and some other magnets, only as a whole, and those thin as a usual metal does. For up to three pairs of endings, DFT then relaxes up to 6 Å on each side of the interface, with the rest of the film rigid, and the same atoms of each slab alone. The values are those of the pair with the highest work of separation less the cost of its two cuts, which is the potential's less what the bare slabs gain in DFT. Band edges are the unstrained bulk crystals' in HSE06, plus spin–orbit shifts from r²SCAN in VASP where an element is as heavy as Cu (in a magnet, only with Se, Br, Te or I). They are lined up by the atoms' potentials in each slab's middle, and followed to the interface along any field there. Where a metal's carriers enter r²SCAN's own bands, they are read just behind the relaxed atoms. The crystals were relaxed once beforehand in VASP's r²SCAN+rVV10, and PET-MAD ranked their faces.", "check_against_measurements": {"summary": "The barriers were compared with published measurements on 249 pairs, whatever face was measured and with a pair's two barriers related by its measured gap, and were 0.45 eV off for electrons and 0.53 for holes (root mean square), with the largest misses on wide gaps. Their differences between two substrates under one metal beat predicting none, though for electrons only narrowly without the gaps of over 5 eV, but those between two metals on one substrate didn't: they were 0.44 eV off against 0.38, though 70% of those measured at 0.2 eV or more had the right sign. The works were compared with those of 62 pairs, mostly from liquid drops on ceramics or glass and then raised by 28% (the median by which the solid metals' calculated surface energies exceed their liquids' measured surface tensions), and were 0.76 J/m² too high on average, most of all on nitrides, SiC and diamond, and their differences were worse than predicting none (1.04 against 0.54 J/m²). The dipole is unchecked. Where two metals' barriers were calculated to differ by 0.65 eV or more, the measured difference was typically a third of that, so a ranking of metals is the calculation's, and may not hold in real contacts. The 25 electron barriers that were calculated at 0.6 eV or less, with 1.5 eV or more for holes, were 0.5 eV too low on average. About a fifth of the library was added after this comparison: most of its magnets, ordered alloys and semimetals, every crystal of over 24 atoms, and those with Pr, Nd or a noble gas. Eleven electron barriers with those metals, seven of them Cr's, were then 0.77 eV off, or 0.43 without Cr on BN, which was 2.2 eV too low. Three more were stopped unfinished.", "properties": {"electron barrier": {"bar": "missed, with an error in a change of substrate of 0.63 eV, against a bar of 0.40 and 1.31 for predicting no change", "least_change_taken_as_resolved": "0.65 eV"}, "hole barrier": {"bar": "missed, with an error in a change of substrate of 0.80 eV, against a bar of 0.40 and 1.71 for predicting no change", "least_change_taken_as_resolved": "0.8 eV"}}, "failed": {"a barrier's change between two metals on one substrate": "an error of 0.44 eV, against a bar of 0.40 and 0.38 for predicting no change", "work of separation": "an error in a change of 1.04 J/m², against a bar of 0.45 and 0.54 for predicting no change"}}, "known_limit": "Against measurements of liquid metals on crystals with a gap, this method's works of separation did worse than predicting no change. They are those of ideal, clean faces, and can be many times the measured ones, above all on diamond, SiC and nitrides.", "no_result": "In the learned potential PET-MAD the two crystals' atoms mix at once, so the search found no abrupt interface.", "run_times": ["a step, with no result: 1,172 s on 16 vCPUs (AMD EPYC).", "HSE06 band edges of a bulk crystal in our DFT code (14 atoms): 7 s on 16 vCPUs (AMD EPYC).", "r²SCAN+rVV10 potentials and edges of a bulk crystal in our DFT code (14 atoms): 5 s on 16 vCPUs (AMD EPYC)."]}